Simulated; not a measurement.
{"film": "amorphous In–Ga–Zn oxide (In:Ga:Zn = 1:2:1)", "defect": "one F in place of an O", "series": "F atoms in place of O in amorphous In–Ga–Zn oxide (In:Ga:Zn = 1:2:1), from site to site", "method": "Plane-wave PAW DFT in our DFT code, at the one k-point (¼, ¼, ¼) and at the film's own fixed lattice. r²SCAN found the structures, with the middle of a smooth cutoff at 330 eV in the searches and then at 540 eV. HSE06, DD-PBE0 and HISS are single points at those structures, at 510 eV. DD-PBE0 has 1/ε∞ = 0.287 of exact exchange, by the film's calculated ε∞, and HISS is a double range-separated hybrid. An even number of electrons was relaxed without spin, and then tested for a lower magnetic state in r²SCAN, but not in the hybrids. \"HSE06, relaxed\" is no single point, but has each structure converged again in HSE06. At each charge DFT relaxed starting structures about the site. Where a first round of those gave a form of the wanted sort, with an even number of electrons, a learned potential proposed more. The lowest form of that sort was taken, which needn't be the lowest in the cell. Where hops were searched, it then settled, step by step, into any lower minimum that it reaches with its charge kept, either over less than 0.2 eV or, if that minimum is no hop away, by a way no higher than its lowest hop. The film wasn't annealed about it. At +1 it's the ion F⁻ at the chosen O's site, or within 2.5 Å of it. At −1, r²SCAN searched for a form that traps two further electrons on metals, of which one lies within 4.2 Å of that site or of the ion. Where there is none, or the level (+1/−1) lies over the conduction edge, it's a shallow donor as far as this search shows, and any such trap is at most metastable. Its starts had the ion at or beside its site, so that form and level are for an ion that has had no time to diffuse away. Parting into a neutral vacancy and a distant ion is often lower, and is estimated apart, where both were calculated. That adds the vacancy's formation energy to that of the added ion that is its cell's lowest in r²SCAN, with no interaction or barrier. Charge 0 wasn't searched, since all three traps of one electron that we tested gave it to the band in a larger cell. A hop moves the defect by over 1.5 Å, or changes which anions are bonded to each other. It keeps its charge all the way, and in r²SCAN has a barrier back of at least 0.15 eV. Ways on which the charge leaves for a band weren't aimed at, and don't count. A move of under 2.5 Å counts only if the ion both loses a metal and gains one. Changing places with an O was hardly searched. A hop may only cross the void that it's in, and leaving that can take several times as much, so the lowest doesn't show how mobile it is. Its hops were aimed at places between the film's atoms. Most leave its own site vacant, though an O may move in. Those by way of a second vacancy, which may be far lower, weren't searched. A hop's barrier is r²SCAN's highest saddle over the start, with no zero-point energy or correction for images. Where it has several, those within 0.1 eV of that one were tested too, and some lower ones, as where its prefactor is large. Its rate adds the waiting time over any of them that lengthens the wait by a quarter or more in some method. An untested one may still be the slowest. A rate is along that one way, and counts no time in any minimum but the start. A hop's end may fall further. A single hop may be undone, so these aren't the activation energies of diffusion. Climbing-image nudged elastic bands (NEBs) ran towards the likeliest neighbouring minima. A saddle was sought at each hump, and any that converged was relaxed down both sides, until saddles, or NEBs with no hump, joined the two ends, or a few rounds had run. The lowest hops found are given, with each sort of end in turn. Rates are from harmonic transition-state theory with quantum modes and no thermal expansion, times Skodje and Truhlar's tunnelling factor for a parabolic barrier. A prefactor is one saddle's rate divided by exp(−barrier/kT), so it includes the zero-point energy, which the barrier leaves out. Every method's rate has r²SCAN's prefactor, in which any other mode within 15 cm⁻¹ of zero counts as 15. The modes are the whole cell's, at the lower cutoff. Structures and charges are r²SCAN's. A way that was still unjoined after a few rounds of NEBs was dropped, unless those put it under every joined hop, in which case more were run. In, Ga and Zn count as bonded to O, F or N within 2.65, 2.35 and 2.5 Å, and to Cl within 0.35 more. Two anions are bonded within 2.1 Å, or 2.3 with Cl. A metal's count of O leaves out an added O₂. Its bond to O is broken or made if it passes that length by 0.15 Å on both sides.", "film's_making": "The film is modelled by 8 cubic, periodic and stoichiometric cells of 171 atoms, with no surface and no hydrogen of their own. A learned potential cooled each from a melt, at 10 K/ps from 1,900 to 700 K, at no pressure. r²SCAN relaxed the cells to zero pressure, though a cube keeps a shear stress of about 1 GPa, and aged them: it put a vacancy (neutral, and +2) or a proton at each O, or a hydride beside each metal atom, relaxed, undid that and relaxed again, and kept any form that was over 0.04 eV lower with no O–O or metal–metal bond. A wider search can still find lower ones. A sputtered or ALD film isn't made so, and its structure may differ.", "known_errors": "At 14 sites of seven such defects in two compositions, r²SCAN's search was repeated with about twice the starts and paths. Two, of F and Cl in an O's place, found lower starts and hadn't ended. Of the others' 14 lowest barriers, eight stayed within 0.05 eV, and six fell, by 3 to 23%, so a lower hop is often missed. Converged again in cells four times as large, in r²SCAN at the lower cutoff, 13 barriers moved by 0.06 eV (root mean square; 4% of their mean), and one of them by about 20%. Another, which moves 26 atoms, didn't converge there. At the same structures, 94 r²SCAN barriers, none of them O₂'s, differed in VASP by 0.05 eV (root mean square; 4% of their mean), and the oxide ion's by 9%. Against the RPA at the same structures, 131 barriers of F, Cl, N₂ and the oxide ion differed by 8% in r²SCAN, 4% in HSE06, 5% in DD-PBE0 and 14% in HISS (root mean squares, over their mean of 1.3 eV). These defects' prefactors weren't tested, and nor was the harmonic approximation.", "lab_check": "We know of no measured barrier or rate that is surely this defect's, so these values are unchecked.", "cell": {"atoms": "In18 Ga36 Zn18 O99", "side_Å": 12.86, "film's_density_g/cm³": 5.66}, "site": "cell 1, site 132 (InGa2Zn), an O that was chosen at random, apart from its cell's others", "charges": [{"charge": "+1", "start": {"it_is": "a fluoride ion", "its_anions": [{"atom": "F", "its_metals_(and_how_many_O_each_has)": "Ga at 1.84 Å (3 O), Zn at 2.23 Å (4 O), In at 2.24 Å (5 O)", "Bader_charge_e": -0.8}]}, "search": "18 relaxations at neighbouring places, 18 NEBs and 16 saddles, some of which may be the same", "hops": [{"hop": "F moves to another place", "its_move_Å": 3.18, "its_metals": {"kept": "Zn", "lost": "InGa", "gained": "GaZn"}, "from_its_site_at_the_start_and_the_end_Å": [0.7, 2.8], "an_O_ends_within_1_Å_of_where_it_was": false, "saddles_on_the_way": 4, "film's_change": {"furthest_move": "F by 3.18 Å", "move_over_0.5_Å": "1 F, 9 O, 4 Ga, 2 In and 2 Zn", "bonds_broken": "4 In–O, 1 Ga–O and 3 Zn–O", "bonds_made": "2 In–O, 3 Ga–O and 2 Zn–O"}, "saddle": {"its_unstable_mode_moves_most": "O", "its_anions": [{"atom": "F", "its_metals_(and_how_many_O_each_has)": "Zn at 2.01 Å (3 O), Zn at 2.04 Å (4 O), Ga at 2.26 Å (4 O)", "Bader_charge_e": -0.8}], "moving_O's_metals": "Ga at 1.81 Å (4 O), Zn at 2.07 Å (4 O), Ga at 2.30 Å (4 O), In at 2.46 Å (5 O)", "atoms_within_3.5_Å_of_the_moving_O_xyz": "O 0.00 0.00 0.00; Ga -0.52 -0.99 1.42; Zn 1.53 1.31 -0.47; Ga -1.41 1.79 -0.25; In 1.20 -1.67 -1.36; O 1.45 0.32 -2.22; F 1.56 1.52 1.56; O -2.15 -1.56 0.64; O 0.10 2.85 -0.13; O -0.67 -1.67 -2.31; O -1.75 1.29 -1.97; O -0.71 0.11 2.94; Zn -0.34 0.11 -3.09; Ga -2.12 -2.02 -1.19; O 0.22 -2.33 2.44", "imaginary_wavenumber_cm⁻¹": 165}, "end": {"it_is": "a fluoride ion", "its_anions": [{"atom": "F", "its_metals_(and_how_many_O_each_has)": "Zn at 2.00 Å (3 O), Zn at 2.05 Å (4 O), Ga at 2.14 Å (4 O)", "Bader_charge_e": -0.8}]}, "end_over_the_start_eV": {"r²SCAN": 0.59, "HSE06": 0.49, "DD-PBE0": 0.46, "HISS": 0.39, "HSE06, relaxed": 0.51}, "barrier_eV": {"r²SCAN": 2.11, "HSE06": 2.15, "DD-PBE0": 2.18, "HISS": 2.3, "HSE06, relaxed": 2.16}, "barrier's_range_across_methods": {"eV": 0.2, "percent_of_their_mean": 9}, "repeats": [{"method": "r²SCAN in VASP 6.6.1, with its usual PAW potentials (In_d, Ga_d, Zn, O and F), at 600 eV and at the same k-point and structures. Where a filled level lies within 0.5 eV of the conduction edge, the lower of a singlet and a triplet is taken. A charged cell's PBEsol start warns of BRMIX, as it begins from neutral atoms.", "barrier_eV": 2.11}], "zero-point_change_eV": -0.02, "rates": {"100 °C": {"prefactor_THz": 5.2, "log10_of_the_rate_per_second": {"r²SCAN": -15.7, "HSE06": -16.3, "DD-PBE0": -16.7, "HISS": -18.4, "HSE06, relaxed": -16.4}, "range_in_decades": 2.7}, "250 °C": {"prefactor_THz": 4.7, "log10_of_the_rate_per_second": {"r²SCAN": -7.6, "HSE06": -8.0, "DD-PBE0": -8.3, "HISS": -9.5, "HSE06, relaxed": -8.1}, "range_in_decades": 1.9}, "400 °C": {"prefactor_THz": 4.6, "log10_of_the_rate_per_second": {"r²SCAN": -3.1, "HSE06": -3.4, "DD-PBE0": -3.6, "HISS": -4.6, "HSE06, relaxed": -3.5}, "range_in_decades": 1.5}}, "notes": ["Much of the cell rearranges on the way, so its barrier and prefactor may depend strongly on the cell's size."]}], "barriers_of_the_other_hops_that_were_found,_in_r²SCAN_at_the_lower_cutoff_eV": [2.15, 2.77, 2.86, 2.96], "notes": ["r²SCAN's search also met a minimum 0.26 eV under the start, with the defect 5.6 Å away and 20 of the atoms moved by over 0.5 Å. That may be a gain of the film's own."]}], "note_on_the_runs": "A run of rough relaxations has up to four, with the time of all and the steps of the longest.", "run_times": ["rough r²SCAN relaxations of a search, in our DFT code, 5 runs (171 atoms): 413 to 872 s each on 4 vCPUs (AMD EPYC, Intel Xeon).", "rough r²SCAN bands, with their saddles and descents, in our DFT code, 18 runs (171 atoms): 427 to 7,035 s each on 4 vCPUs (AMD EPYC, Intel Xeon).", "r²SCAN saddle search and single point, in our DFT code (171 atoms): 268 s on 8 vCPUs (AMD EPYC).", "single points in HSE06, DD-PBE0, HISS, with the search for lower states, in our DFT code, 2 runs (171 atoms): 39 to 52 s each on one H100.", "HSE06 saddle search and single point, in our DFT code (171 atoms): 33 s on one H100.", "r²SCAN relaxation and single point, in our DFT code (171 atoms): 263 s on 8 vCPUs (AMD EPYC).", "HSE06 relaxation and single point, in our DFT code (171 atoms): 27 s on one H100.", "the whole cell's rough r²SCAN force constants, by finite differences, in our DFT code, 2 runs (171 atoms): 220 to 225 s each on one H100."]}